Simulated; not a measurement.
{"reaction": "Al(CH3CH(CH3)O)(CH3O)(CH3) + CH3OH → Al(CH3CH(CH3)O)(CH3O)2 + CH4", "what": "Protolysis in the gas: the CH3O of CH3OH takes the place of CH3 on Al, and that leaves with its H.", "abbreviations": {"CH3CH(CH3)O": "isopropoxide"}, "about": "One reaction of two uncharged molecules in the gas. The first is a precursor for atomic layer or chemical vapour deposition, a fragment of one or the product of its earlier exchanges, and the other a co-reactant, etchant, by-product or radical that it may meet. Such reactions run where doses overlap, and are only analogues of those on a surface. The reaction was listed by rule, so the same pair may react faster in another way, and its molecules may never have been made. Each is taken as a monomer, though some, such as BH3 and many of Al's, dimerise. Formulas show which atoms are joined, and no multiple bonds.", "method": {"program": "PySCF 2.15.1, in Gaussian basis sets with density fitting. Elements beyond Kr have scalar-relativistic core potentials, and lighter ones no relativity.", "search": "The learned potential OrbMol-v2 searched each molecule's shapes, conformers and spins. It sought the path from random guesses with the bonds half made, and by drawing the free molecules together, and followed each saddle down on both sides. Isomers of one complex are taken to interconvert freely.", "structures": "The lowest few forms of each molecule and the lowest path's saddles were relaxed in ωB97X-D3(BJ), in def2-TZVP with def2-SVP on C and H. So were that path's intermediates, and the reactants' complex and the deepest one where the potential binds them by over 34 kJ/mol, in one whole spin. That functional also gave the harmonic vibrations (by finite differences), the dipoles, the Mayer bond orders and the Hirshfeld charges, whose free atoms are spherical, spin-restricted Hartree–Fock ones.", "energies": "Single points on those structures in def2-TZVPD, with no counterpoise correction. ωB97M-V is the main method, and each molecule has the spin that is lowest in it. Open shells are unrestricted, and so is a singlet saddle, pair's complex or molecule with a partly filled d shell, where ωB97X-D3(BJ) finds that lower. Those states were tested for stability only in that functional, from which the others start. The d⁰ molecules of Cr, Ru and Os were tested too, unless a doubt says otherwise, but are taken as open shells only where all four functionals prefer that by 8 kJ/mol or more, since exact exchange favours it. Other singlet molecules are restricted and untested. r²SCAN has no exact exchange, and usually puts barriers too low. Spin–orbit coupling is left out, but for the levels of free O, OH and halogen atoms, which are from separate first-order PBE0 runs in our DFT code.", "CCSD(T)": "On restricted Hartree–Fock orbitals with a frozen core, in def2-TZVPP, plus MP2's change on going to def2-QZVPP. It isn't extrapolated to a complete basis. Transition metals' outer s and p shells, and the d shells of Ga to Br and In to I, are correlated in these valence bases with no counterpoise correction, which overbinds their saddles and complexes (by up to 26 kJ/mol, or 39%, in a few tests in MP2).", "thermal_terms": "Ideal gases at 1 bar, of rigid rotors with unscaled harmonic vibrations, each in one conformer. The entropy of modes under about 100 cm⁻¹ is damped by Grimme's formula. All the methods share these terms.", "rates": "Transition-state theory from the free reactants over each saddle, with Eckart's tunnelling. That is in series with their meeting, as hard spheres 5 Å across, and with the products' parting, by detailed balance with such a meeting (or for a single product, with its falling apart at kT/h). They're forward rates, in the limit of high pressure, with any complex in a steady state. An error of 10 kJ/mol changes one eightfold at 300 °C. The shared entropies' error can be tenfold too, and isn't in the spread."}, "known_errors": ["Against measurements on small molecules, ωB97M-V missed three of our five marks. Its reaction enthalpies are off by 7 kJ/mol on average (8%) in 27 cases with no transition metal, which passed, and by 20 (24%) in 14 with one, which missed. Its 16 rates of abstraction are off threefold on average, which passed. Its 12 other rates are off twentyfold, and their changes between like cases by 106%, which missed. The worst are its only two of transition metals: Ti(NMe2)4 with NH3 is ten million times too slow, for no known reason, and Fe(CO)4 with H2, which changes spin, 20,000 times too fast. Its 20 activation energies are off by 7 kJ/mol (42%), which missed. In that order CCSD(T), which lacks that Ti case, is off by 6%, 16%, elevenfold, eightfold and 21%. Four more cases have no calculated rate. Nearly all the rates are of silanes and germanes, and none is of Mo, W, Ru, Rh or Ir, nor of an exchange between centres, a silylation, an addition to an oxo or a transfer of O.", "In 47 random cases with a rate, most of them small, a separate search from other random starts gave one over ten times higher in 1 (2%), by 300,000 times, and over ten times lower in 2.", "DFT refines only the potential's lowest saddle for a stage, unless that fails. "], "molecules": {"Al(CH3CH(CH3)O)(CH3O)(CH3)": {"spin": "singlet", "reacting_bonds": ["Al–C 1.94 Å, order 1.12"], "charges_e": ["Al +0.64"], "dipole_D": 1.53, "symmetry_number": 1}, "CH3OH": {"spin": "singlet", "reacting_bonds": ["H–O 0.96 Å, order 0.98"], "dipole_D": 1.78, "symmetry_number": 1}, "Al(CH3CH(CH3)O)(CH3O)2": {"spin": "singlet", "reacting_bonds": ["Al–O 1.69 Å, order 1.18"], "charges_e": ["Al +0.69"], "dipole_D": 0.28, "symmetry_number": 1}, "CH4": {"spin": "singlet", "reacting_bonds": ["H–C 1.10 Å, order 1.00"], "dipole_D": 0.0, "symmetry_number": 12}}, "reaction_enthalpy_at_298_K_kJ_mol": {"ωB97M-V": -127.9, "PW6B95-D3(BJ)": -130.5, "PBE0-D3(BJ)": -122.7, "r²SCAN-D4": -133.0, "CCSD(T)": -131.6, "range": "10.3 kJ/mol, 8% of their mean size", "signs": "agree"}, "of_which_zero_point_kJ_mol": -0.1, "reaction_entropy_at_298_K_J_mol_K": -33.3, "ωB97M-V_reaction_free_energy_at_1_bar_kJ_mol": {"100 °C": -115.0, "200 °C": -110.9, "300 °C": -106.6, "400 °C": -102.1}, "paths": [{"whole_spin": "singlet", "tries": 224, "path": "The lowest found. A lower one may exist.", "stages": [{"saddle_between": "the reactants' complex and the products' complex, by descents on the potential, whose saddle is like this one", "imaginary_mode_cm-1": "1286i", "enthalpy_over_the_free_reactants_at_298_K_kJ_mol": {"ωB97M-V": -12.0, "PW6B95-D3(BJ)": -10.5, "PBE0-D3(BJ)": -20.0, "r²SCAN-D4": -31.2, "range": "20.7 kJ/mol, 112% of their mean size", "signs": "agree"}, "of_which_zero_point_kJ_mol": -4.9, "entropy_at_298_K_J_mol_K": -169.7, "parting": ["Al–C 2.12 Å, order 0.70", "H–O 1.20 Å, order 0.45"], "forming": ["Al–O 1.84 Å, order 0.68", "H–C 1.48 Å, order 0.39"], "other_bonds_between_the_two": ["Al–H 1.79 Å, order 0.15"], "charge_on_the_first_reactants_atoms_e": -0.05, "structure_Å": "Al 0.00 0.00 0.00; C -0.46 -1.58 1.33; H -1.49 -1.50 0.94; H -0.06 -2.55 1.01; H -0.60 -1.60 2.43; C -2.97 0.75 -1.17; H -3.45 0.29 -0.28; H -3.77 1.15 -1.81; H -2.44 -0.03 -1.73; C -2.00 1.85 -0.74; H -2.57 2.62 -0.20; C -1.32 2.50 -1.94; H -0.62 3.28 -1.61; H -2.06 2.96 -2.62; H -0.75 1.75 -2.51; O -1.04 1.34 0.16; C 1.19 -1.69 -1.90; H 2.14 -1.69 -1.33; H 1.44 -1.63 -2.97; H 0.69 -2.67 -1.73; O 0.35 -0.62 -1.54; C 1.56 1.36 2.01; H 0.62 1.59 2.53; H 2.36 1.16 2.75; H 1.85 2.23 1.40; O 1.41 0.22 1.16; H 0.67 -0.65 1.53"}], "lowest_complexes_found": [{"what": "the reactants' complex", "enthalpy_over_the_free_reactants_at_298_K_kJ_mol": {"ωB97M-V": -91.4, "PW6B95-D3(BJ)": -87.7, "PBE0-D3(BJ)": -88.4, "r²SCAN-D4": -93.3, "range": "5.6 kJ/mol, 6% of their mean size", "signs": "agree"}, "entropy_at_298_K_J_mol_K": -163.1, "parting": ["Al–C 1.95 Å, order 1.11", "H–O 0.97 Å, order 0.91"], "forming": ["Al–O 1.98 Å, order 0.50", "H–C 3.69 Å, order 0.00"], "charge_on_the_first_reactants_atoms_e": -0.27}]}], "rates": {"°C": [100, 200, 300, 400], "log10_rate_constant_cm3_per_molecule_and_s": {"ωB97M-V": [-13.7, -13.9, -14.1, -14.2], "PW6B95-D3(BJ)": [-13.9, -14.1, -14.2, -14.3], "PBE0-D3(BJ)": [-12.6, -13.1, -13.4, -13.5], "r²SCAN-D4": [-11.0, -11.8, -12.3, -12.7], "range": [2.9, 2.3, 1.9, 1.6]}, "ωB97M-V_log10_chance_per_collision": [-4.3, -4.6, -4.8, -4.9], "ωB97M-V_limited_at_300_°C_by": "a saddle", "ωB97M-V_tunnelling_factor_at_the_highest_saddle": [1.0, 1.0, 1.0, 1.0]}, "doubts": ["Some of these results are doubtful; see the notes after them."], "notes_on_the_results": {"doubts": ["Its highest saddle lies below the free reactants in electronic energy, where transition-state theory overstates the rate. No barrier was sought on the way into the complex before it."]}, "run_times": ["search over shapes, conformers and spins, with the learned potential OrbMol-v2, 4 runs (5 to 22 atoms): 9 to 84 s each on 4 vCPUs (AMD EPYC, Intel Xeon).", "ωB97X-D3(BJ) relaxations and vibrations, and single points in four functionals, in PySCF, 2 runs (21 to 22 atoms): 1,371 to 1,730 s each on 8 vCPUs (AMD EPYC, Intel Xeon).", "ωB97X-D3(BJ) relaxations and vibrations, and single points in four functionals, in PySCF, 2 runs (5 to 6 atoms): 15 to 31 s each on 4 vCPUs (AMD EPYC).", "search for a reaction's path, with the learned potential OrbMol-v2, 2 runs (27 atoms): 997 to 1,147 s each on 16 vCPUs (AMD EPYC).", "ωB97X-D3(BJ) saddle search and vibrations, and single points in four functionals, in PySCF (27 atoms): 3,529 s on 8 vCPUs (AMD EPYC).", "ωB97X-D3(BJ) relaxation of a complex, its vibrations, and single points in four functionals, in PySCF (27 atoms): 3,445 s on 8 vCPUs (AMD EPYC).", "CCSD(T) in a triple-zeta basis, and MP2 in that and a quadruple-zeta one, in PySCF, 2 runs (21 to 22 atoms): 2,976 to 5,021 s each on 32 vCPUs (AMD EPYC, Intel Xeon).", "CCSD(T) in a triple-zeta basis, and MP2 in that and a quadruple-zeta one, in PySCF, 2 runs (5 to 6 atoms): 7 to 21 s each on 4 vCPUs (AMD EPYC)."]}